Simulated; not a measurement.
{"title": "Diffusion of Ag through Ta₂C, as an interstitial", "series": ["Ag in conducting carbides, between the sites", "Guests in Ta₂C, between the sites"], "method": "Plane-wave PAW DFT in our DFT code, in a neutral periodic cell of the ideal crystal, of fixed size, at 0 K, with no zero-point energy or spin–orbit coupling. The learned potential PET-OMat-S 1.0 proposed starting structures, and gives none of the values. r²SCAN relaxed them with quicker settings: a 2×2×2 k-mesh, a smearing of 0.2 eV, coarser grids, larger cores for a host's late metals, and plane waves that fade out around 390 eV. r²SCAN's energies are single points at those structures, on a 6×6×6 mesh (interpolated from a coarser one) with that cutoff at 450 eV and a search for lower electronic and magnetic states, and are extrapolated from a smearing of 0.1 eV to none. PBEsol, RPBE and optB86b-vdW gave single points on the coarse mesh, with spin only where r²SCAN has moments and with those structures stretched to each one's own lattice, and take r²SCAN's correction for the mesh. HSE06 did likewise at r²SCAN's lattice, for r²SCAN's lowest form and highest saddle alone, though a hybrid on so coarse a mesh is unreliable in a conductor. Tantalum has 13 valence electrons.", "search": "The potential found 22 forms and tried 146 paths between them. r²SCAN then made 21 relaxations, screened the saddles that could matter by single points, and made 7 climbing-image elastic bands, from bent starts. No saddle's vibrations were calculated. The search lets the guest push out a host atom that stays near, but adds no other defect to the ideal crystal. This is diffusion through the perfect lattice, while in a real film grain boundaries are often much faster.", "definitions": "The migration barrier is the highest saddle of the lowest path found on which the guest can travel without end, over the defect's lowest form. The highest saddle over the guest's own element is the solution energy plus the barrier. The guest comes from face-centred cubic Ag. The host's formation energy takes its carbon from diamond. A relaxation volume is by how much the defect would swell the crystal at a fixed shape (which the bulk modulus also assumes), and directions are on the conventional cell's three axes.", "known_errors": "Interstitials' barriers in compounds haven't been checked against measurements. In tests, a final mesh 1.6 times as dense moved 9 barriers by 0.01 eV on average (0.4% of their size, and 0.03 eV at most), and 21 vacancies' formation energies by 0.03 eV on average (1.4% of their size, and 0.13 eV at most). Cells of twice the size moved 14 barriers by 0.09 eV on average (3.0% of their size, and 0.39 eV at most), and 12 vacancies' formation energies by 0.07 eV on average (2.3% of their size, and 0.29 eV at most). VASP in our DFT code's place moved 7 barriers by 0.01 eV on average (0.3% of their size, and 0.02 eV at most), and 4 vacancies' formation energies by 0.01 eV on average (0.3% of their size, and 0.02 eV at most). The search can miss a lower path or form. Of 53 routes that a test searched again, twice as hard and with other potentials, 4 ended with a saddle or a resting form over 0.1 eV lower, and 2 with one that much higher, by up to 23% of the barrier. ", "doubts": ["Some of these results are doubtful; see the notes after them."], "host": {"name": "Ta₂C", "structure": "anti-CdI₂ type", "space_group": "P-3m1 (164)", "r²SCAN lattice constants, Å": [3.11, 3.11, 4.942], "r²SCAN bulk modulus, GPa": 270, "supercell": "108 sites, at least 11.85 Å from their images", "formation energy, eV per atom": {"r²SCAN": -0.73, "PBEsol": -0.67, "RPBE": -0.66, "optB86b-vdW": -0.66}, "r²SCAN mean Bader charges, e": {"Ta": 1.0, "C": -2.01}, "r²SCAN chemical potentials, in eV from the pure elements'": {"Ta-rich": {"Ta": 0.0, "C": -2.19}, "C-rich": {"Ta": -1.1, "C": 0.0}}}, "values": {"migration barrier, eV": {"r²SCAN": 2.74, "PBEsol": 2.85, "RPBE": 2.64, "optB86b-vdW": 2.72, "HSE06": 2.89}, "solution energy, eV": {"r²SCAN": 8.47, "PBEsol": 7.99, "RPBE": 8.11, "optB86b-vdW": 8.06}, "highest saddle over the guest's own element, eV": {"r²SCAN": 11.21, "PBEsol": 10.84, "RPBE": 10.75, "optB86b-vdW": 10.79}, "directions": "That barrier is for travel within the (0 0 1) plane or any equivalent.", "migration barrier in all three dimensions (an upper bound), eV": {"r²SCAN": 3.49, "PBEsol": 3.34, "RPBE": 3.17, "optB86b-vdW": 3.16}, "agreement": "r²SCAN, PBEsol, RPBE and optB86b-vdW put the migration barrier from 2.64 to 2.85 eV, a spread of 8% of r²SCAN's value."}, "rates": {"about": "Each is log₁₀ of a rate in s⁻¹, as ν exp(−E/kT) with that functional's energy. ν is 3.6 THz, the frequency in a sine-shaped well of the limiting hop's r²SCAN height, length and mass. That leaves out the entropy and the number of equivalent hops, which can add two or more decades, and an error of 0.1 eV is 0.75 decades at 400 °C.", "one interstitial's passages over the highest saddle": {"100 °C": {"r²SCAN": -24.5, "PBEsol": -25.9, "RPBE": -23.1, "optB86b-vdW": -24.2}, "400 °C": {"r²SCAN": -8.0, "PBEsol": -8.7, "RPBE": -7.2, "optB86b-vdW": -7.8}, "800 °C": {"r²SCAN": -0.3, "PBEsol": -0.8, "RPBE": 0.2, "optB86b-vdW": -0.2}}}, "the lowest form, in r²SCAN": {"form": "The guest lies off the sites, 2.16 Å from the nearest.", "guest's nearest atoms' distances, Å": {"Ta": [2.43, 2.43, 2.43, 2.43, 2.43, 2.43], "C": [2.55, 2.55]}, "guest's Bader charge, e": -1.45, "guest's Bader volume, Å³": 17.3, "guest's moment, μB": 0.0, "relaxation volume, Å³": 24.2, "atoms around the guest (x y z from it, Å)": "Ta -1.72 -0.99 -1.39; Ta 0.01 -1.99 1.39; Ta -1.72 1.00 1.39; Ta 1.74 -0.99 -1.38; Ta 0.01 2.00 -1.38; Ta 1.73 1.00 1.38; C 0.01 0.01 -2.55; C 0.01 0.01 2.55"}, "the highest saddle, in r²SCAN": {"on a hop in which": "the guest moves 3.09 Å", "guest's nearest atoms' distances, Å": {"Ta": [2.21, 2.27, 2.45, 2.45], "C": [2.83, 2.83]}, "guest's Bader charge, e": -0.91, "guest's Bader volume, Å³": 17.0, "guest's moment, μB": 0.0, "relaxation volume, Å³": 27.3, "atoms around the guest (x y z from it, Å)": "Ta 0.00 -0.39 -2.17; Ta 0.00 1.89 1.25; Ta -1.72 -1.36 1.09; Ta 1.72 -1.36 1.09; C -1.56 0.62 2.27; C 1.56 0.62 2.27; C 0.00 -2.11 2.27; Ta -1.54 2.36 -1.49; Ta 1.54 2.36 -1.49; C -1.63 0.62 -2.89; C 1.63 0.62 -2.89; Ta -3.08 -0.32 -1.50; Ta 3.09 -0.32 -1.50; Ta 0.00 -0.29 3.47"}, "path": {"about": "Energies here are r²SCAN's with the quicker settings, over form A, which is the lowest with the final ones. These hops can be repeated without end, and each round advances the guest by 1.56 Å along [0 1 0] on average.", "forms": {"A": {"energy, eV": 0.0, "form": "The guest lies off the sites, 2.16 Å from the nearest."}}, "hops": [{"from": "A", "to": "A", "in which": "the guest moves 3.09 Å", "top, eV": 2.74}]}, "notes_on_the_results": {"doubts": ["With the quicker settings r²SCAN also found a structure 0.40 eV under the lowest interstitial, in which the defect has come apart or disordered the host. It isn't counted."]}, "run_times": ["r²SCAN relaxation of the perfect supercell, in our DFT code (108 atoms): 64 s on 16 vCPUs (AMD EPYC).", "r²SCAN single points at the full cutoff, on the fine mesh with a search for lower electronic states, and on the coarse mesh, in our DFT code, 5 runs (108 to 109 atoms): 654 to 2,007 s each on 16 vCPUs (AMD EPYC, Intel Xeon).", "single points in PBEsol, RPBE, optB86b-vdW, in our DFT code, 2 runs (108 to 109 atoms): 95 to 703 s each on 8 vCPUs (AMD EPYC).", "relaxations of a reference crystal or molecule in each functional, in our DFT code, 8 runs (1 to 8 atoms): 5 to 25 s each on 8 vCPUs (AMD EPYC, Intel Xeon).", "a search for forms and paths with the learned potential PET-OMat-S 1.0, which only proposes structures, 2 runs (109 atoms): 1,465 to 1,641 s each on 8 vCPUs (AMD EPYC, Intel Xeon).", "a stretch of the search for the lowest path, which is many r²SCAN relaxations and elastic bands, in our DFT code, 3 runs (109 atoms): 2,365 to 2,874 s each on 16 vCPUs (AMD EPYC, AMD EPYC 9755, Intel Xeon).", "single points in HSE06, in our DFT code (109 atoms): 56 s on one H100."]}